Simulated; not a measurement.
{"material": "I4/mcm Ba₃SiO₅(110) on Pnna BiNbO₄(010)", "family": "junctions of semiconductors and insulators", "design": {"substrate": "BiNbO4", "film": "Ba3SiO5", "fit": 1}, "method": "One abrupt interface between two stoichiometric slabs in vacuum, at 0 K, with the film strained to the substrate. Indices are on the axes of each space group's standard setting. Each crystal was relaxed beforehand in r²SCAN+rVV10 in VASP. The learned potential PET-MAD ranked its faces and endings, and with D3 chose the arrangement, and but for magnetic metals and some other magnets set the film's thinning and inner displacements and each slab's far face, which DFT holds as they are. r²SCAN+rVV10 in our DFT code (PAW, 480 eV, dipole correction) relaxed up to 6 Å on each side of the interface, and the same atoms of each slab alone, for up to three pairs of endings. The values are those of the pair with the highest work of separation less the cost of its two cuts, which is the potential's less what the bare slabs gain in DFT. Band edges are those of the unstrained bulk crystals in HSE06, plus any spin–orbit shift from r²SCAN in VASP, lined up by the atoms' potentials in each slab's middle, and followed to the interface along any field there.", "check_against_measurements": {"summary": "The valence offsets were compared with published measurements on 103 pairs, whatever face was measured, and the conduction offsets on 40, many of them derived from measured gaps. They were 0.91 and 0.93 eV off (root mean square). Half of the valence offsets were within 0.38 eV, but 19 missed by over 1 eV, and the worst by 3.9 eV. Sorted afterwards, those with a face that is said to be made neutral by a partly filled plane, or with a warning of a field, did no better than predicting no change, and those with a gap of over 6 eV were about 1.2 eV off. The work and the dipole are unchecked. About a fifth of the library was added after this comparison: most of its magnets, ordered alloys and semimetals, every crystal of over 24 atoms, and those with Pr, Nd or a noble gas.", "properties": {"valence offset": {"bar": "missed, with a mean error in a change of 0.92 eV, against a bar of 0.35 and 1.76 for predicting no change", "least_change_taken_as_resolved": "0.95 eV"}, "conduction offset": {"bar": "missed, with a mean error in a change of 0.70 eV, against a bar of 0.35 and 1.42 for predicting no change", "least_change_taken_as_resolved": "0.95 eV"}}}, "warnings": ["Nothing tests how far the two crystals would react in time, or whether this interface could be grown. Other faces, endings or oxygen contents can give very different values."], "caution": "Some of these results are doubtful; see the notes after them.", "substrate": {"formula": "BiNbO4", "space_group": "Pnna", "lattice_lengths_A": [5.681, 11.672, 4.98], "face": "(010)", "cells_in_the_ending": 1, "outer_planes_before_relaxing": "Bi, O₂ at 1.2 Å, O₂ at 2.2 Å, Nb₂ at 2.9 Å (the cut goes through a plane of Bi₂, and leaves it partly filled, with Bi)", "on_the_relaxed_bare_face": "each element's outermost atom lies at a depth of 0.0 Å for Bi, 0.5 Å for O and 2.1 Å for Nb", "hse06_gap_eV": 4.14, "r2scan_rvv10_gap_without_spin_orbit_coupling_eV": 3.42, "spin_orbit_coupling_included": true, "bare_ionisation_energy_eV": 5.98, "bare_electron_affinity_eV": 1.84}, "film": {"formula": "Ba3SiO5", "space_group": "I4/mcm", "lattice_lengths_A": [7.252, 7.252, 11.241], "face": "(110)", "cells_in_the_ending": 1, "outer_planes_before_relaxing": "BaO, Ba at 0.7 Å, O₂ at 1.3 Å, Ba₂Si₂O₄ at 2.6 Å (the cut goes through a plane of Ba₂O₂, and leaves it partly filled, with BaO)", "on_the_relaxed_bare_face": "each element's outermost atom lies at a depth of 0.0 Å for O, 0.2 Å for Ba and 2.4 Å for Si", "note": "The lattice lengths are the unstrained crystal's, and the bare levels the strained film's.", "hse06_gap_eV": 4.94, "r2scan_rvv10_gap_without_spin_orbit_coupling_eV": 3.93, "spin_orbit_coupling_included": true, "bare_ionisation_energy_eV": 3.56, "bare_electron_affinity_eV": -1.38}, "fit": "1 cell of Ba₃SiO₅(110) on 2 of BiNbO₄(010), with [1-11] along [101], in 56.6 Å² and 168 atoms; the film is strained by +1.1% and −2.9% in the plane and +0.7% along its normal", "values": {"valence_offset_eV": 1.08, "conduction_offset_eV": 1.88, "work_of_separation_J_per_m2": 1.54, "shortest_distance_across_A": 2.14, "interface_dipole_eV": -1.34, "alignment": "staggered (type II), with the lower conduction edge in BiNbO₄ and the higher valence edge in Ba₃SiO₅"}, "standard_errors": {"work_of_separation_J_per_m2": 0.09, "valence_offset_eV": 0.01, "conduction_offset_eV": 0.01, "interface_dipole_eV": 0.42, "shortest_distance_across_A": 0.09}, "definitions": {"valence_offset_eV": "The film's valence edge less the substrate's.", "conduction_offset_eV": "The film's conduction edge less the substrate's.", "work_of_separation_J_per_m2": "The energy to part the interface into two relaxed slabs, with the film still strained.", "shortest_distance_across_A": "The shortest distance between an atom of the substrate and one of the film.", "interface_dipole_eV": "How far joining raises the film's levels against the substrate's, from where a common vacuum level puts them.", "standard_errors": "Rough allowances for tied endings, a field in a slab, charge in r²SCAN's bands or a semimetal's gap on the k-mesh. They aren't statistical, and leave out the method's own error."}, "search": ["the learned potential PET-MAD, with D3's dispersion, relaxed 64 placings of 3 pairs of endings, and has a work of separation of 1.44 J/m² for this one", "BiNbO₄ ends, before relaxing and in one cell of its face, in Bi, O₂ at 1.2 Å, O₂ at 2.2 Å, Nb₂ at 2.9 Å (the cut goes through a plane of Bi₂, and leaves it partly filled, with Bi)", "Ba₃SiO₅ ends, before relaxing and in one cell of its face, in BaO, Ba at 0.7 Å, O₂ at 1.3 Å, Ba₂Si₂O₄ at 2.6 Å (the cut goes through a plane of Ba₂O₂, and leaves it partly filled, with BaO)"], "other_endings": ["in the same DFT with Ba₃SiO₅ ending in Ba, O₂ at 0.6 Å, Ba₂Si₂O₄ at 1.9 Å, which ranks 0.23 J/m² behind: valence offset +1.06 eV, conduction offset +1.85 eV, dipole −0.51 eV and work of separation 1.36 J/m², with a bare ionisation energy of 4.42 eV for Ba₃SiO₅ and O–Bi nearest across (its joined cell's furthest atom, of Bi, moved 0.74 Å)", "in the same DFT with Ba₃SiO₅ ending in Ba₂O₂, Ba at 0.7 Å, O₂ at 1.3 Å, Ba₂Si₂O₄ at 2.6 Å, which ranks 0.29 J/m² behind: valence offset +0.33 eV, conduction offset +1.13 eV, dipole −1.09 eV and work of separation 1.29 J/m², with a bare ionisation energy of 4.56 eV for Ba₃SiO₅ and O–Bi nearest across (its joined cell's furthest atom, of Bi, moved 0.72 Å)", "another pair of endings ties with the first, in this ranking or in the potential's alone, so its values could have come first"], "bonding": "shortest distance across 2.14 Å (O–Bi, the film's atom first); contacts within 1.17 times their covalent radii and 0.7 Å of both atoms' shortest: O–Bi 1.8 per nm² at 2.14 Å, Ba–O 12.4 per nm² at 2.68–3.02 Å", "structure": {"cell_A": [[4.98, 5.681, 0.0], [-4.98, 5.681, 0.0], [0.0, 0.0, 57.6]], "symbols": "Bi O O O O Nb Nb O O O O Bi Bi O O O O Nb Nb O O O O Bi Bi O O O O Nb Nb O O O O Bi Bi O O O O Nb Nb O O O O Bi Bi O O O O Nb Nb O O O O Bi Bi O O O O Nb Nb O O O O Bi Bi O O O O Nb Nb O O O O Bi Bi O O O O Nb Nb O O O O Bi Ba O Ba O O Ba Ba Si Si O O O O O O Ba Ba Ba O O Ba O O Ba Ba Si Si O O O O O O Ba Ba Ba O O Ba O O Ba Ba Si Si O O O O O O Ba Ba Ba O O Ba O O Ba Ba Si Si O O O O O O Ba Ba O", "substrate_atoms": 96, "positions_from_the_learned_potential_A": [[3.58, 4.16, 6.98], [0.29, 5.04, 7.7], [-0.61, 8.02, 7.55], [-2.52, 6.38, 8.76], [2.59, 3.71, 8.77], [-1.27, 7.57, 9.32], [1.11, 4.85, 9.44], [-0.02, 0.7, 10.11], [0.07, 9.17, 10.08], [2.04, 5.19, 11.19], [-2.09, 8.04, 11.09], [3.61, 4.26, 12.29], [-3.61, 7.1, 12.29], [-2.07, 6.15, 13.44], [2.07, 3.31, 13.44], [-0.02, 10.56, 14.54], [0.02, 2.04, 14.54], [1.24, 3.7, 15.21], [-1.24, 6.54, 15.21], [2.51, 4.88, 15.88], [-2.51, 7.72, 15.88], [-0.42, 6.15, 16.97], [0.42, 3.31, 16.97], [-1.12, 9.94, 18.12], [1.12, 1.42, 18.12], [0.42, 5.21, 19.28], [-0.42, 8.05, 19.28], [-2.51, 6.48, 20.37], [2.51, 3.64, 20.37], [-1.24, 7.66, 21.04], [1.24, 4.82, 21.04], [0.02, 0.8, 21.71], [-0.02, 9.32, 21.71], [2.07, 5.21, 22.81], [-2.07, 8.05, 22.81], [3.61, 4.26, 23.96], [-3.61, 7.1, 23.96], [-2.05, 6.22, 25.09], [1.99, 3.42, 25.07], [0.14, 10.78, 26.09], [-0.22, 2.4, 26.03], [1.29, 3.95, 26.83], [-1.27, 6.65, 26.94], [2.67, 4.9, 27.6], [-2.86, 7.74, 27.33], [-0.98, 6.69, 28.8], [0.38, 3.57, 28.51], [1.27, 1.84, 29.31], [-1.4, 4.16, 6.98], [0.29, 10.72, 7.7], [-0.61, 2.34, 7.55], [2.46, 6.38, 8.76], [-2.39, 3.71, 8.77], [-1.27, 1.89, 9.32], [-3.86, 4.85, 9.44], [-0.02, 6.38, 10.11], [0.07, 3.49, 10.08], [-2.94, 5.19, 11.19], [2.89, 8.04, 11.09], [-1.37, 4.26, 12.29], [1.37, 7.1, 12.29], [2.91, 6.15, 13.44], [2.07, 8.99, 13.44], [-0.02, 4.88, 14.54], [0.02, 7.72, 14.54], [1.24, 9.38, 15.21], [3.73, 6.54, 15.21], [-2.47, 4.88, 15.88], [2.47, 7.72, 15.88], [4.56, 6.15, 16.97], [0.42, 8.99, 16.97], [-1.12, 4.26, 18.12], [1.12, 7.1, 18.12], [-4.56, 5.21, 19.28], [-0.42, 2.37, 19.28], [2.47, 6.48, 20.37], [-2.47, 3.64, 20.37], [-1.24, 1.98, 21.04], [-3.73, 4.82, 21.04], [0.02, 6.48, 21.71], [-0.02, 3.64, 21.71], [-2.91, 5.21, 22.81], [-2.07, 2.37, 22.81], [-1.37, 4.26, 23.96], [1.37, 7.1, 23.96], [2.93, 6.14, 25.07], [2.05, 8.99, 25.14], [0.15, 5.33, 26.29], [-0.17, 8.04, 26.37], [1.26, 9.48, 26.89], [3.9, 6.63, 26.73], [-2.32, 4.87, 27.43], [2.38, 7.6, 27.43], [-0.15, 0.62, 28.39], [0.86, 9.08, 28.84], [1.47, 7.07, 29.3], [3.71, 4.37, 50.45], [-1.78, 7.82, 50.62], [1.14, 1.61, 49.99], [1.0, 9.4, 49.41], [1.55, 5.41, 49.4], [-0.57, 7.15, 48.33], [2.92, 7.53, 48.05], [1.31, 4.44, 48.11], [-3.9, 4.62, 48.07], [4.75, 5.63, 48.04], [2.59, 3.41, 47.97], [-2.63, 5.65, 48.04], [0.02, 3.42, 48.25], [1.17, 5.43, 46.81], [1.13, 9.27, 46.79], [1.18, 1.71, 46.21], [-1.32, 4.58, 45.49], [3.66, 4.49, 45.56], [-1.38, 1.76, 45.58], [-1.3, 7.32, 45.5], [1.15, 7.37, 44.79], [1.12, 3.56, 44.24], [-3.81, 5.5, 44.24], [-0.65, 1.68, 42.93], [-2.04, 7.38, 42.93], [-3.83, 4.52, 42.93], [1.14, 4.54, 42.93], [-0.15, 5.56, 42.93], [-2.54, 3.51, 42.93], [2.46, 5.51, 42.93], [-0.16, 9.23, 42.93], [-3.81, 5.5, 41.61], [1.12, 3.56, 41.61], [1.15, 7.37, 41.06], [3.64, 4.53, 40.34], [-1.34, 4.53, 40.35], [-1.34, 7.37, 40.35], [-1.34, 1.69, 40.35], [1.15, 1.69, 39.63], [1.12, 9.24, 39.08], [1.17, 5.5, 39.08], [-0.65, 7.36, 37.76], [2.94, 7.38, 37.76], [1.15, 4.52, 37.76], [-3.84, 4.54, 37.76], [4.83, 5.56, 37.76], [2.44, 3.51, 37.76], [-2.52, 5.51, 37.77], [-0.16, 3.55, 37.76], [1.17, 5.5, 36.45], [1.12, 9.24, 36.45], [1.15, 1.69, 35.9], [-1.33, 4.51, 35.22], [3.64, 4.54, 35.18], [-1.35, 1.73, 35.23], [-1.34, 7.33, 35.13], [1.19, 7.36, 34.36], [1.13, 3.5, 33.87], [-3.95, 5.59, 33.95], [-0.7, 1.75, 32.67], [-1.91, 7.31, 32.66], [-3.83, 4.55, 32.69], [1.25, 4.53, 32.58], [-0.08, 5.47, 32.46], [-2.47, 3.68, 32.86], [2.56, 5.48, 32.81], [-0.12, 9.21, 32.61], [-3.79, 5.52, 31.34], [1.45, 3.55, 31.26], [3.88, 4.59, 30.18], [-1.55, 4.4, 30.08], [3.22, 7.49, 30.34]], "relaxed_positions_A": [[3.58, 4.16, 6.98], [0.29, 5.04, 7.7], [-0.61, 8.02, 7.55], [-2.52, 6.38, 8.76], [2.59, 3.71, 8.77], [-1.27, 7.57, 9.32], [1.11, 4.85, 9.44], [-0.02, 0.7, 10.11], [0.07, 9.17, 10.08], [2.04, 5.19, 11.19], [-2.09, 8.04, 11.09], [3.61, 4.26, 12.29], [-3.61, 7.1, 12.29], [-2.07, 6.15, 13.44], [2.07, 3.31, 13.44], [-0.02, 10.56, 14.54], [0.02, 2.04, 14.54], [1.24, 3.7, 15.21], [-1.24, 6.54, 15.21], [2.51, 4.88, 15.88], [-2.51, 7.72, 15.88], [-0.42, 6.15, 16.97], [0.42, 3.31, 16.97], [-1.12, 9.94, 18.12], [1.12, 1.42, 18.12], [0.42, 5.21, 19.28], [-0.42, 8.05, 19.28], [-2.51, 6.48, 20.37], [2.51, 3.64, 20.37], [-1.24, 7.66, 21.04], [1.24, 4.82, 21.04], [0.02, 0.8, 21.71], [-0.02, 9.32, 21.71], [2.07, 5.21, 22.81], [-2.07, 8.05, 22.81], [3.61, 4.26, 23.96], [-3.61, 7.1, 23.96], [-2.05, 6.2, 25.09], [2.06, 3.35, 25.12], [0.06, 10.65, 26.01], [-0.09, 2.25, 26.07], [1.23, 3.9, 26.85], [-1.3, 6.68, 26.9], [2.48, 5.03, 27.71], [-2.65, 7.81, 27.5], [-0.49, 6.42, 28.66], [0.25, 3.51, 28.45], [0.83, 1.83, 29.59], [-1.4, 4.16, 6.98], [0.29, 10.72, 7.7], [-0.61, 2.34, 7.55], [2.46, 6.38, 8.76], [-2.39, 3.71, 8.77], [-1.27, 1.89, 9.32], [-3.86, 4.85, 9.44], [-0.02, 6.38, 10.11], [0.07, 3.49, 10.08], [-2.94, 5.19, 11.19], [2.89, 8.04, 11.09], [-1.37, 4.26, 12.29], [1.37, 7.1, 12.29], [2.91, 6.15, 13.44], [2.07, 8.99, 13.44], [-0.02, 4.88, 14.54], [0.02, 7.72, 14.54], [1.24, 9.38, 15.21], [3.73, 6.54, 15.21], [-2.47, 4.88, 15.88], [2.47, 7.72, 15.88], [4.56, 6.15, 16.97], [0.42, 8.99, 16.97], [-1.12, 4.26, 18.12], [1.12, 7.1, 18.12], [-4.56, 5.21, 19.28], [-0.42, 2.37, 19.28], [2.47, 6.48, 20.37], [-2.47, 3.64, 20.37], [-1.24, 1.98, 21.04], [-3.73, 4.82, 21.04], [0.02, 6.48, 21.71], [-0.02, 3.64, 21.71], [-2.91, 5.21, 22.81], [-2.07, 2.37, 22.81], [-1.37, 4.26, 23.96], [1.37, 7.1, 23.96], [2.91, 6.12, 25.08], [2.11, 8.99, 25.18], [0.09, 5.17, 26.13], [-0.08, 7.96, 26.3], [1.27, 9.46, 26.9], [3.92, 6.53, 26.74], [-2.4, 4.95, 27.47], [2.46, 7.65, 27.44], [-0.1, 0.39, 28.31], [0.84, 9.0, 28.83], [1.51, 6.99, 29.22], [3.58, 4.36, 50.52], [-1.91, 7.81, 50.7], [1.01, 1.6, 50.06], [0.86, 9.39, 49.49], [1.42, 5.4, 49.48], [-0.7, 7.14, 48.41], [2.79, 7.52, 48.13], [1.18, 4.43, 48.19], [-4.03, 4.61, 48.14], [4.62, 5.62, 48.11], [2.45, 3.4, 48.05], [-2.76, 5.64, 48.11], [-0.12, 3.42, 48.32], [1.03, 5.42, 46.88], [0.99, 9.26, 46.86], [1.05, 1.7, 46.29], [-1.46, 4.57, 45.56], [3.53, 4.48, 45.64], [-1.52, 1.75, 45.66], [-1.43, 7.31, 45.58], [1.01, 7.36, 44.87], [0.99, 3.55, 44.32], [-3.94, 5.49, 44.32], [-0.78, 1.67, 43.0], [-2.17, 7.37, 43.0], [-3.96, 4.51, 43.0], [1.01, 4.53, 43.0], [-0.28, 5.55, 43.0], [-2.67, 3.5, 43.0], [2.33, 5.51, 43.0], [-0.3, 9.22, 43.0], [-3.94, 5.49, 41.69], [0.99, 3.55, 41.69], [1.01, 7.36, 41.13], [3.5, 4.52, 40.42], [-1.48, 4.52, 40.42], [-1.48, 7.36, 40.42], [-1.48, 1.68, 40.42], [1.01, 1.68, 39.71], [0.99, 9.23, 39.16], [1.04, 5.49, 39.15], [-0.78, 7.35, 37.84], [2.81, 7.37, 37.84], [1.02, 4.51, 37.84], [-3.97, 4.53, 37.84], [4.7, 5.55, 37.84], [2.31, 3.5, 37.84], [-2.65, 5.51, 37.84], [-0.3, 3.54, 37.84], [1.03, 5.49, 36.52], [0.99, 9.23, 36.52], [1.01, 1.68, 35.97], [-1.47, 4.5, 35.3], [3.5, 4.53, 35.26], [-1.48, 1.71, 35.32], [-1.49, 7.32, 35.19], [1.04, 7.34, 34.45], [1.04, 3.52, 33.93], [-4.03, 5.54, 34.01], [-0.79, 1.73, 32.81], [-2.07, 7.3, 32.75], [-3.96, 4.5, 32.74], [1.12, 4.56, 32.63], [-0.23, 5.47, 32.54], [-2.62, 3.6, 32.87], [2.42, 5.53, 32.81], [-0.28, 9.19, 32.7], [-3.93, 5.45, 31.39], [1.31, 3.59, 31.31], [3.79, 4.47, 30.18], [-1.64, 4.46, 30.1], [3.79, 7.53, 30.28]], "largest_force_eV_per_A": 0.112}, "notes_on_the_results": {"known_limit": "Our DFT code often warns that a k-mesh, which is shifted off Γ, lacks the crystal's symmetry. For 107 bulk crystals with that warning, the HSE06 gaps were within 0.1 eV of VASP's. Its effect on the slabs is untested. BiNbO₄'s gap here, which adds spin–orbit shifts from r²SCAN in VASP to HSE06's edges at a set of k-points, is probably wider than HSE06's own. ", "warnings": ["BiNbO₄'s bare levels, and so the dipole, are those of its partly filled plane, and may be far from a real surface's. So may the line-up, where the crystals hardly bond.", "Ba₃SiO₅'s bare levels, and so the dipole, are those of its partly filled plane, and may be far from a real surface's. So may the line-up, where the crystals hardly bond.", "The joined cell has rearranged, moving an atom of Ba in Ba₃SiO₅ by 3.6 Å, and another search could end elsewhere.", "Alone, the slab of Ba₃SiO₅ has rearranged, moving an atom of Ba by 3.4 Å. Its bare levels are that slab's, and the work is measured against it."]}, "run_times": ["structure search with the learned potential PET-MAD and D3 (168 atoms): 1,054 s on 16 vCPUs (AMD EPYC).", "r²SCAN+rVV10 potentials and edges of a bulk crystal in our DFT code, 2 runs (18 to 24 atoms): 6 to 9 s each on 16 vCPUs (AMD EPYC).", "HSE06 band edges of a bulk crystal in our DFT code (24 atoms): 8 s on 60 vCPUs (AMD EPYC).", "HSE06 band edges of a bulk crystal in our DFT code (18 atoms): 22 s on 16 vCPUs (Intel Xeon).", "r²SCAN+rVV10 relaxation of a slab in our DFT code, 7 runs (72 to 168 atoms): 34 to 1,297 s each on 16 vCPUs (AMD EPYC).", "r²SCAN+rVV10 single point of a slab in our DFT code, 7 runs (72 to 168 atoms): 51 to 380 s each on 16 vCPUs (AMD EPYC)."]}